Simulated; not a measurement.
{"formula": "La2AgAl6Si4", "space_group": "R-3m", "property": "Bader charges", "method": {"name": "r²SCAN, with Bader's analysis of the density", "program": "our DFT code", "known_error": "In our tests on over 100 crystals, our DFT code's and VASP's mean charges of an element differed by 0.01 e in the median, and by about 0.3 e at most, in perchlorates, where our DFT code's match a calculation with all the electrons."}, "notes": ["Sites are numbered by element in the order of the structure's list, and are given only where an element's atoms differ by 0.05 e or more.", "A Bader charge is not an oxidation state: in a salt it's usually smaller, and in an alloy it also counts how the atoms share the space.", "Our own script averages the atoms' charges, and gives any maximum of the density on a bond between two like atoms of a non-metal or metalloid to those atoms.", "Electrons between the atoms, as in an electride, count as an atom's unless the density has a maximum there."], "structure": {"cell": {"a": 4.224, "c": 53.01}, "sites": [["La", "6c", 0, 0, 0.4335], ["Ag", "3a", 0, 0, 0], ["Al", "6c", 0, 0, 0.0495], ["Al", "6c", 0, 0, 0.1844], ["Al", "6c", 0, 0, 0.3178], ["Si", "6c", 0, 0, 0.1367], ["Si", "6c", 0, 0, 0.2694]], "relaxed_in": "r²SCAN", "starting_structure": "a guess, made by putting other elements into a structure that a learned potential had relaxed, and scaling its cell"}, "values": {"mean_charges_e": {"La": 1.44, "Ag": -3.15, "Al": 1.68, "Si": -2.46}, "charges_of_unlike_sites_e": {"Al1": 1.68, "Al2": 1.76, "Al3": 1.61}, "mean_basin_volumes_Å3": {"La": 23.3, "Ag": 34.0, "Al": 9.3, "Si": 34.1}}, "ground_state": {"method": "r²SCAN", "program": "our DFT code", "energy_above_hull_meV_per_atom": 12, "magnetic_order": "none"}, "run_times": {"this_property": ["Our DFT code, r²SCAN single point with Bader charges (13 atoms, 361 k-points): 35 s on 4 vCPUs (AMD EPYC)."]}}